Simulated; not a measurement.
{"series": "Thermal ALD from Rh(acac)(cod) and H2", "what_changes": "the film or its face", "about": "These values are gathered from the members' own records, and the series may have further members that aren't given here. A pair of members is compared in the methods that have both. The methods disagree on it if two put it in opposite orders, each by more than any stated margin, and it's otherwise too close to tell if one is within that margin. Signs are counted likewise. A percentage is null where the mean size is within the margin. Agreement between methods doesn't show that they're right.", "quantities": [{"quantity": "the lowest temperature at which the film grows, limited or not, in K", "methods_and_checks": ["Our own mean-field simulations of thermal ALD on one face of the film, every 25 °C from 50 to 650 °C, with rate constants from plane-wave DFT: rev-vdW-DF2's structures and vibrations, and each functional's single points. Doses are 10 Pa of the precursor for 2 s and 100 Pa of each co-reactant for 10 s. optB88-vdW is close kin to rev-vdW-DF2, and RPBE has no dispersion, which can give a molecule a false barrier to landing. The model has only the film's own surface and buries free carbon only where a quantity says so, so it can miss the decomposition that ends a real window. It assumes that by-products never return, so that an uphill cycle can run, that a dose of Si or B limits itself, and that just one layer of a compound film can react in a cycle, and mixes freely. It also assumes that H and a co-reactant's own species don't crowd the precursor's, though in DFT's layers they do. Many windows rest on that, so a note gives rev-vdW-DF2's value with shared crowding where it differs. Each cycle has its own list of steps, whose choice can change a carbon-bearing precursor's growth hundreds of times, and decide whether there is any. A full layer can jam, since a step's products need their whole size in it, which can give a false lack of growth. Growth can be very sensitive to those sizes: making one residue 7% smaller cut one cycle's a hundredfold, and giving fragments that differ only in H their own sizes, in place of one, moved some onsets by over 200 K, in several functionals alike. Growth counts as the film's where it's near its composition, the precursor doesn't go on depositing with its residues, and no one foreign solid stays favoured, with over one atom a nm² of its foreign elements on the face, through all the doses (in unlimited growth, the precursor's) of the last cycle, or of most of the last ones where they swing. One usually is after some dose, so a real film may be impure. Growth doesn't count as self-limited where a longer dose of the precursor, or of a co-reactant with Al or Zn, was found to raise the deposit steeply, to several layers. All four functionals put every checked deposition from a halide, a carbonyl or RuO4 too far uphill, by about half of its enthalpy's mean size, so a lack of growth, or etching, may be false even where they agree. This model missed our pass mark against published processes (70% of each outcome right, and temperatures within 50 K, better than guessing their median and 75% in order). So did an earlier version, whose cases guided its changes. It ran at its own doses, on flat faces, and is fitted to no case, but wasn't built blind to any. Growth counted, self-limited or not, at any temperature that the paper tried, unless one foreign solid stayed favoured. The figures are rev-vdW-DF2's. Its new cases are too few for a pass. Of 6 processes that grew the metal, it grew it in 3, but all of those are just old cases with one more dose. In 6 that grew an oxide or a nitride, it grew no metal, but nothing else either. For 7 precursors, its temperatures of decomposition were a mean 219 K from the published ones (42% of the absolute temperature; +162 K with its sign), or 120 K (23%; +40 K) if their carbon can become graphite, against 85 K for guessing their median. Many of the published ones are only upper bounds, and one is disputed. On the old cases, which are no test of the changes, it grew the metal in 19 of the 24 that did (RPBE in 4, and rev-vdW-DF2 in 2 if every adsorbate crowds every other), and wrongly in 3 of the 11 that didn't. It was off by 78 K (16%; +58 K) in 18 lowest reported temperatures of growth, against 47 K for guessing, and by 267 K (50%; +255 K) in 8 of decomposition, or 126 K (24%; +37 K) with graphite, against 86 K. Temperatures outside 50 to 650 °C count as those ends, and without graphite 9 of the 15 precursors didn't decompose below 650 °C. Most of the processes that grew the metal burn the ligands of Ru, Rh or Ir, and none confirms the model's growth from a chloride, or of a silicide or an aluminide. The model also missed our pass mark on published processes for Co, Cu, Ni, Pt, W and four nitrides, with no silicide or aluminide among them. They were listed beforehand, but the model was then changed after runs on closely related cycles, and a few weren't calculated. In rev-vdW-DF2 it grew the metal in 13 of 15 that did (7 if every adsorbate crowds every other, and 4 in RPBE), though two of those were only a Cu precursor's own decomposition. The count stayed at 13 until more of nitrogen's steps were added, which made it 14, but that came after these results had been seen, so the gain is no test. It grew the metal in just 2 of 12 more that had been set aside as poorer tests. It grew a conducting nitride in 2 of 10 that did, and only from 450 °C. Of 28 that gave an oxide, another nitride or nothing, it wrongly grew the conductor in 11 (4 with that crowding), and nothing in 14. With O₂ or O₃ as the only co-reactant, all 12 processes of Co, Cu, Ni and W really gave oxides, but it gave the metal in 7. It was off by a mean 122 K (23% of the absolute temperature; +89 K with its sign) in 11 lowest reported temperatures of growth, most of all on the nitrides, against 79 K for guessing their median. In 11 temperatures of decomposition, many only bounds and none on Cu or Ni, it was off by 264 K (51%; +264 K), or 135 K (26%; +84 K) with graphite, against 66 K. Those figures count as 650 °C the 2 that didn't grow below that, and the 7 that didn't decompose (1 with graphite)."], "members": [{"member": "Rh(100)", "note": "None up to 923 K in rev-vdW-DF2, optB88-vdW and RPBE. The cycles already deposit from 523 K in optB88-vdW (solid C), and only the favouring of that solid keeps this from counting. How much of it would form wasn't calculated. The precursor's carbon has no sink in the model's main runs, so any that stays shuts the face, and limits the growth by assumption. A lack of deposition by the precursor alone, or a window's upper end, is therefore no sign that it's stable. In the other limit, if its carbon can also become graphite with no barrier, which may be too easy, the precursor alone first goes on depositing at 275 °C in rev-vdW-DF2. Only bare C atoms and chains become graphite, so any other fragments can jam the face, and delay that by over 100 K.", "r²SCAN+rVV10": 573.0}, {"member": "Rh(111)", "note": "None up to 923 K in RPBE. With shared crowding, 673 K. The cycles already deposit from 573 K in rev-vdW-DF2 (solid C) and 523 K in optB88-vdW (solid C), and only the favouring of that solid keeps this from counting. How much of it would form wasn't calculated. At 400 °C rev-vdW-DF2 favours solid C after Rh(acac)(cod), by 0.93 eV an atom. The model keeps such atoms on top, for another dose to remove, so a real film may be less pure, or that solid. The precursor's carbon has no sink in the model's main runs, so any that stays shuts the face, and limits the growth by assumption. A lack of deposition by the precursor alone, or a window's upper end, is therefore no sign that it's stable. In the other limit, if its carbon can also become graphite with no barrier, which may be too easy, the precursor alone first goes on depositing at 375 °C in rev-vdW-DF2. Only bare C atoms and chains become graphite, so any other fragments can jam the face, and delay that by over 100 K. At 225 to 250 °C in optB88-vdW the cycles don't settle, but swing, and their mean is given. Such swings need the model's uniform layer, and may not be real.", "rev-vdW-DF2": 648.0, "r²SCAN+rVV10": 573.0, "optB88-vdW": 673.0}, {"member": "Rh(211)", "note": "None up to 923 K in RPBE. With shared crowding, none. At 350 °C rev-vdW-DF2 favours solid C after Rh(acac)(cod), by 0.81 eV an atom. The model keeps such atoms on top, for another dose to remove, so a real film may be less pure, or that solid. In the model all sites are alike, and each fragment and top has the best place that was found, so on this face every site can act as the step's edge, and the terraces have no paths of their own. As the precursor lands, a ligand already lets go of much of its hold on the metal, so its binding includes that, and its first barriers aren't those of the whole molecule. Whether a search finds such a form is partly chance, and can make similar precursors' binding differ by over 2 eV. The precursor's carbon has no sink in the model's main runs, so any that stays shuts the face, and limits the growth by assumption. A lack of deposition by the precursor alone, or a window's upper end, is therefore no sign that it's stable. In the other limit, if its carbon can also become graphite with no barrier, which may be too easy, the precursor alone first goes on depositing at 275 °C in rev-vdW-DF2. Only bare C atoms and chains become graphite, so any other fragments can jam the face, and delay that by over 100 K.", "rev-vdW-DF2": 573.0, "r²SCAN+rVV10": 573.0, "optB88-vdW": 548.0}], "agreement": {"margin": 25.0, "all methods": {"on_each_member's_sign": {"agree": 2, "disagree": 0}, "on_each_pair's_order": {"agree": 0, "disagree": 0, "too_close_to_tell": 1}}, "rev-vdW-DF2 against r²SCAN+rVV10": {"on_each_member's_sign": {"agree": 2, "disagree": 0}, "on_each_pair's_order": {"agree": 0, "disagree": 0, "too_close_to_tell": 1}, "mean_difference": 37.5, "mean_absolute_difference_as_percent_of_the_mean_size": 6.5, "mean_absolute_difference_in_changes_between_members_as_percent_of_their_mean_size": null}, "optB88-vdW against r²SCAN+rVV10": {"on_each_member's_sign": {"agree": 2, "disagree": 0}, "on_each_pair's_order": {"agree": 0, "disagree": 0, "too_close_to_tell": 1}, "mean_difference": 37.5, "mean_absolute_difference_as_percent_of_the_mean_size": 10.9, "mean_absolute_difference_in_changes_between_members_as_percent_of_their_mean_size": null}}}, {"quantity": "the lowest temperature at which one dose of the precursor by itself leaves a C atom a nm² in broken ligands, in K", "methods_and_checks": ["Our own mean-field simulations of thermal ALD on one face of the film, every 25 °C from 50 to 650 °C, with rate constants from plane-wave DFT: rev-vdW-DF2's structures and vibrations, and each functional's single points. Doses are 10 Pa of the precursor for 2 s and 100 Pa of each co-reactant for 10 s. optB88-vdW is close kin to rev-vdW-DF2, and RPBE has no dispersion, which can give a molecule a false barrier to landing. The model has only the film's own surface and buries free carbon only where a quantity says so, so it can miss the decomposition that ends a real window. It assumes that by-products never return, so that an uphill cycle can run, that a dose of Si or B limits itself, and that just one layer of a compound film can react in a cycle, and mixes freely. It also assumes that H and a co-reactant's own species don't crowd the precursor's, though in DFT's layers they do. Many windows rest on that, so a note gives rev-vdW-DF2's value with shared crowding where it differs. Each cycle has its own list of steps, whose choice can change a carbon-bearing precursor's growth hundreds of times, and decide whether there is any. A full layer can jam, since a step's products need their whole size in it, which can give a false lack of growth. Growth can be very sensitive to those sizes: making one residue 7% smaller cut one cycle's a hundredfold, and giving fragments that differ only in H their own sizes, in place of one, moved some onsets by over 200 K, in several functionals alike. Growth counts as the film's where it's near its composition, the precursor doesn't go on depositing with its residues, and no one foreign solid stays favoured, with over one atom a nm² of its foreign elements on the face, through all the doses (in unlimited growth, the precursor's) of the last cycle, or of most of the last ones where they swing. One usually is after some dose, so a real film may be impure. Growth doesn't count as self-limited where a longer dose of the precursor, or of a co-reactant with Al or Zn, was found to raise the deposit steeply, to several layers. All four functionals put every checked deposition from a halide, a carbonyl or RuO4 too far uphill, by about half of its enthalpy's mean size, so a lack of growth, or etching, may be false even where they agree. This model missed our pass mark against published processes (70% of each outcome right, and temperatures within 50 K, better than guessing their median and 75% in order). So did an earlier version, whose cases guided its changes. It ran at its own doses, on flat faces, and is fitted to no case, but wasn't built blind to any. Growth counted, self-limited or not, at any temperature that the paper tried, unless one foreign solid stayed favoured. The figures are rev-vdW-DF2's. Its new cases are too few for a pass. Of 6 processes that grew the metal, it grew it in 3, but all of those are just old cases with one more dose. In 6 that grew an oxide or a nitride, it grew no metal, but nothing else either. For 7 precursors, its temperatures of decomposition were a mean 219 K from the published ones (42% of the absolute temperature; +162 K with its sign), or 120 K (23%; +40 K) if their carbon can become graphite, against 85 K for guessing their median. Many of the published ones are only upper bounds, and one is disputed. On the old cases, which are no test of the changes, it grew the metal in 19 of the 24 that did (RPBE in 4, and rev-vdW-DF2 in 2 if every adsorbate crowds every other), and wrongly in 3 of the 11 that didn't. It was off by 78 K (16%; +58 K) in 18 lowest reported temperatures of growth, against 47 K for guessing, and by 267 K (50%; +255 K) in 8 of decomposition, or 126 K (24%; +37 K) with graphite, against 86 K. Temperatures outside 50 to 650 °C count as those ends, and without graphite 9 of the 15 precursors didn't decompose below 650 °C. Most of the processes that grew the metal burn the ligands of Ru, Rh or Ir, and none confirms the model's growth from a chloride, or of a silicide or an aluminide. The model also missed our pass mark on published processes for Co, Cu, Ni, Pt, W and four nitrides, with no silicide or aluminide among them. They were listed beforehand, but the model was then changed after runs on closely related cycles, and a few weren't calculated. In rev-vdW-DF2 it grew the metal in 13 of 15 that did (7 if every adsorbate crowds every other, and 4 in RPBE), though two of those were only a Cu precursor's own decomposition. The count stayed at 13 until more of nitrogen's steps were added, which made it 14, but that came after these results had been seen, so the gain is no test. It grew the metal in just 2 of 12 more that had been set aside as poorer tests. It grew a conducting nitride in 2 of 10 that did, and only from 450 °C. Of 28 that gave an oxide, another nitride or nothing, it wrongly grew the conductor in 11 (4 with that crowding), and nothing in 14. With O₂ or O₃ as the only co-reactant, all 12 processes of Co, Cu, Ni and W really gave oxides, but it gave the metal in 7. It was off by a mean 122 K (23% of the absolute temperature; +89 K with its sign) in 11 lowest reported temperatures of growth, most of all on the nitrides, against 79 K for guessing their median. In 11 temperatures of decomposition, many only bounds and none on Cu or Ni, it was off by 264 K (51%; +264 K), or 135 K (26%; +84 K) with graphite, against 66 K. Those figures count as 650 °C the 2 that didn't grow below that, and the 7 that didn't decompose (1 with graphite)."], "members": [{"member": "Rh(100)", "note": "None up to 923 K in RPBE. Perhaps lower in rev-vdW-DF2, r²SCAN+rVV10 and optB88-vdW. The precursor's carbon has no sink in the model's main runs, so any that stays shuts the face, and limits the growth by assumption. A lack of deposition by the precursor alone, or a window's upper end, is therefore no sign that it's stable. In the other limit, if its carbon can also become graphite with no barrier, which may be too easy, the precursor alone first goes on depositing at 275 °C in rev-vdW-DF2. Only bare C atoms and chains become graphite, so any other fragments can jam the face, and delay that by over 100 K.", "rev-vdW-DF2": 323.0, "r²SCAN+rVV10": 323.0, "optB88-vdW": 323.0}, {"member": "Rh(111)", "note": "None up to 923 K in RPBE. Perhaps lower in rev-vdW-DF2, r²SCAN+rVV10 and optB88-vdW. The precursor's carbon has no sink in the model's main runs, so any that stays shuts the face, and limits the growth by assumption. A lack of deposition by the precursor alone, or a window's upper end, is therefore no sign that it's stable. In the other limit, if its carbon can also become graphite with no barrier, which may be too easy, the precursor alone first goes on depositing at 375 °C in rev-vdW-DF2. Only bare C atoms and chains become graphite, so any other fragments can jam the face, and delay that by over 100 K.", "rev-vdW-DF2": 323.0, "r²SCAN+rVV10": 323.0, "optB88-vdW": 323.0}, {"member": "Rh(211)", "note": "Perhaps lower in rev-vdW-DF2, r²SCAN+rVV10, optB88-vdW and RPBE. In the model all sites are alike, and each fragment and top has the best place that was found, so on this face every site can act as the step's edge, and the terraces have no paths of their own. As the precursor lands, a ligand already lets go of much of its hold on the metal, so its binding includes that, and its first barriers aren't those of the whole molecule. Whether a search finds such a form is partly chance, and can make similar precursors' binding differ by over 2 eV. The precursor's carbon has no sink in the model's main runs, so any that stays shuts the face, and limits the growth by assumption. A lack of deposition by the precursor alone, or a window's upper end, is therefore no sign that it's stable. In the other limit, if its carbon can also become graphite with no barrier, which may be too easy, the precursor alone first goes on depositing at 275 °C in rev-vdW-DF2. Only bare C atoms and chains become graphite, so any other fragments can jam the face, and delay that by over 100 K.", "rev-vdW-DF2": 323.0, "r²SCAN+rVV10": 323.0, "optB88-vdW": 323.0, "RPBE": 323.0}], "agreement": {"margin": 25.0, "all methods but RPBE": {"on_each_member's_sign": {"agree": 3, "disagree": 0}, "on_each_pair's_order": {"agree": 0, "disagree": 0, "too_close_to_tell": 3}}, "all methods": {"on_each_member's_sign": {"agree": 3, "disagree": 0}, "on_each_pair's_order": {"agree": 0, "disagree": 0, "too_close_to_tell": 3}}, "r²SCAN+rVV10 against rev-vdW-DF2": {"on_each_member's_sign": {"agree": 3, "disagree": 0}, "on_each_pair's_order": {"agree": 0, "disagree": 0, "too_close_to_tell": 3}, "mean_difference": 0.0, "mean_absolute_difference_as_percent_of_the_mean_size": 0.0, "mean_absolute_difference_in_changes_between_members_as_percent_of_their_mean_size": null}, "optB88-vdW against rev-vdW-DF2": {"on_each_member's_sign": {"agree": 3, "disagree": 0}, "on_each_pair's_order": {"agree": 0, "disagree": 0, "too_close_to_tell": 3}, "mean_difference": 0.0, "mean_absolute_difference_as_percent_of_the_mean_size": 0.0, "mean_absolute_difference_in_changes_between_members_as_percent_of_their_mean_size": null}}}, {"quantity": "the lowest temperature at which the precursor by itself goes on depositing if its carbon can also become graphite with no barrier, in K", "methods_and_checks": ["Our own mean-field simulations of thermal ALD on one face of the film, every 25 °C from 50 to 650 °C, with rate constants from plane-wave DFT: rev-vdW-DF2's structures and vibrations, and each functional's single points. Doses are 10 Pa of the precursor for 2 s and 100 Pa of each co-reactant for 10 s. optB88-vdW is close kin to rev-vdW-DF2, and RPBE has no dispersion, which can give a molecule a false barrier to landing. The model has only the film's own surface and buries free carbon only where a quantity says so, so it can miss the decomposition that ends a real window. It assumes that by-products never return, so that an uphill cycle can run, that a dose of Si or B limits itself, and that just one layer of a compound film can react in a cycle, and mixes freely. It also assumes that H and a co-reactant's own species don't crowd the precursor's, though in DFT's layers they do. Many windows rest on that, so a note gives rev-vdW-DF2's value with shared crowding where it differs. Each cycle has its own list of steps, whose choice can change a carbon-bearing precursor's growth hundreds of times, and decide whether there is any. A full layer can jam, since a step's products need their whole size in it, which can give a false lack of growth. Growth can be very sensitive to those sizes: making one residue 7% smaller cut one cycle's a hundredfold, and giving fragments that differ only in H their own sizes, in place of one, moved some onsets by over 200 K, in several functionals alike. Growth counts as the film's where it's near its composition, the precursor doesn't go on depositing with its residues, and no one foreign solid stays favoured, with over one atom a nm² of its foreign elements on the face, through all the doses (in unlimited growth, the precursor's) of the last cycle, or of most of the last ones where they swing. One usually is after some dose, so a real film may be impure. Growth doesn't count as self-limited where a longer dose of the precursor, or of a co-reactant with Al or Zn, was found to raise the deposit steeply, to several layers. All four functionals put every checked deposition from a halide, a carbonyl or RuO4 too far uphill, by about half of its enthalpy's mean size, so a lack of growth, or etching, may be false even where they agree. This model missed our pass mark against published processes (70% of each outcome right, and temperatures within 50 K, better than guessing their median and 75% in order). So did an earlier version, whose cases guided its changes. It ran at its own doses, on flat faces, and is fitted to no case, but wasn't built blind to any. Growth counted, self-limited or not, at any temperature that the paper tried, unless one foreign solid stayed favoured. The figures are rev-vdW-DF2's. Its new cases are too few for a pass. Of 6 processes that grew the metal, it grew it in 3, but all of those are just old cases with one more dose. In 6 that grew an oxide or a nitride, it grew no metal, but nothing else either. For 7 precursors, its temperatures of decomposition were a mean 219 K from the published ones (42% of the absolute temperature; +162 K with its sign), or 120 K (23%; +40 K) if their carbon can become graphite, against 85 K for guessing their median. Many of the published ones are only upper bounds, and one is disputed. On the old cases, which are no test of the changes, it grew the metal in 19 of the 24 that did (RPBE in 4, and rev-vdW-DF2 in 2 if every adsorbate crowds every other), and wrongly in 3 of the 11 that didn't. It was off by 78 K (16%; +58 K) in 18 lowest reported temperatures of growth, against 47 K for guessing, and by 267 K (50%; +255 K) in 8 of decomposition, or 126 K (24%; +37 K) with graphite, against 86 K. Temperatures outside 50 to 650 °C count as those ends, and without graphite 9 of the 15 precursors didn't decompose below 650 °C. Most of the processes that grew the metal burn the ligands of Ru, Rh or Ir, and none confirms the model's growth from a chloride, or of a silicide or an aluminide. The model also missed our pass mark on published processes for Co, Cu, Ni, Pt, W and four nitrides, with no silicide or aluminide among them. They were listed beforehand, but the model was then changed after runs on closely related cycles, and a few weren't calculated. In rev-vdW-DF2 it grew the metal in 13 of 15 that did (7 if every adsorbate crowds every other, and 4 in RPBE), though two of those were only a Cu precursor's own decomposition. The count stayed at 13 until more of nitrogen's steps were added, which made it 14, but that came after these results had been seen, so the gain is no test. It grew the metal in just 2 of 12 more that had been set aside as poorer tests. It grew a conducting nitride in 2 of 10 that did, and only from 450 °C. Of 28 that gave an oxide, another nitride or nothing, it wrongly grew the conductor in 11 (4 with that crowding), and nothing in 14. With O₂ or O₃ as the only co-reactant, all 12 processes of Co, Cu, Ni and W really gave oxides, but it gave the metal in 7. It was off by a mean 122 K (23% of the absolute temperature; +89 K with its sign) in 11 lowest reported temperatures of growth, most of all on the nitrides, against 79 K for guessing their median. In 11 temperatures of decomposition, many only bounds and none on Cu or Ni, it was off by 264 K (51%; +264 K), or 135 K (26%; +84 K) with graphite, against 66 K. Those figures count as 650 °C the 2 that didn't grow below that, and the 7 that didn't decompose (1 with graphite)."], "members": [{"member": "Rh(100)", "note": "No temperature can be given in RPBE. The precursor's carbon has no sink in the model's main runs, so any that stays shuts the face, and limits the growth by assumption. A lack of deposition by the precursor alone, or a window's upper end, is therefore no sign that it's stable. In the other limit, if its carbon can also become graphite with no barrier, which may be too easy, the precursor alone first goes on depositing at 275 °C in rev-vdW-DF2. Only bare C atoms and chains become graphite, so any other fragments can jam the face, and delay that by over 100 K.", "rev-vdW-DF2": 548.0, "r²SCAN+rVV10": 598.0, "optB88-vdW": 548.0}, {"member": "Rh(111)", "note": "No temperature can be given in RPBE. The precursor's carbon has no sink in the model's main runs, so any that stays shuts the face, and limits the growth by assumption. A lack of deposition by the precursor alone, or a window's upper end, is therefore no sign that it's stable. In the other limit, if its carbon can also become graphite with no barrier, which may be too easy, the precursor alone first goes on depositing at 375 °C in rev-vdW-DF2. Only bare C atoms and chains become graphite, so any other fragments can jam the face, and delay that by over 100 K.", "rev-vdW-DF2": 648.0, "r²SCAN+rVV10": 673.0, "optB88-vdW": 723.0}, {"member": "Rh(211)", "note": "No temperature can be given in RPBE. In the model all sites are alike, and each fragment and top has the best place that was found, so on this face every site can act as the step's edge, and the terraces have no paths of their own. As the precursor lands, a ligand already lets go of much of its hold on the metal, so its binding includes that, and its first barriers aren't those of the whole molecule. Whether a search finds such a form is partly chance, and can make similar precursors' binding differ by over 2 eV. The precursor's carbon has no sink in the model's main runs, so any that stays shuts the face, and limits the growth by assumption. A lack of deposition by the precursor alone, or a window's upper end, is therefore no sign that it's stable. In the other limit, if its carbon can also become graphite with no barrier, which may be too easy, the precursor alone first goes on depositing at 275 °C in rev-vdW-DF2. Only bare C atoms and chains become graphite, so any other fragments can jam the face, and delay that by over 100 K.", "rev-vdW-DF2": 548.0, "r²SCAN+rVV10": 623.0, "optB88-vdW": 523.0}], "agreement": {"margin": 25.0, "all methods": {"on_each_member's_sign": {"agree": 3, "disagree": 0}, "on_each_pair's_order": {"agree": 2, "disagree": 0, "too_close_to_tell": 1}}, "r²SCAN+rVV10 against rev-vdW-DF2": {"on_each_member's_sign": {"agree": 3, "disagree": 0}, "on_each_pair's_order": {"agree": 2, "disagree": 0, "too_close_to_tell": 1}, "mean_difference": 50.0, "mean_absolute_difference_as_percent_of_the_mean_size": 8.6, "mean_absolute_difference_in_changes_between_members_as_percent_of_their_mean_size": 50.0}, "optB88-vdW against rev-vdW-DF2": {"on_each_member's_sign": {"agree": 3, "disagree": 0}, "on_each_pair's_order": {"agree": 2, "disagree": 0, "too_close_to_tell": 1}, "mean_difference": 16.7, "mean_absolute_difference_as_percent_of_the_mean_size": 5.7, "mean_absolute_difference_in_changes_between_members_as_percent_of_their_mean_size": 100.0}}}, {"quantity": "the width of the film's window of self-limited growth up to 400 °C, in K (25 for each temperature in it)", "methods_and_checks": ["Our own mean-field simulations of thermal ALD on one face of the film, every 25 °C from 50 to 650 °C, with rate constants from plane-wave DFT: rev-vdW-DF2's structures and vibrations, and each functional's single points. Doses are 10 Pa of the precursor for 2 s and 100 Pa of each co-reactant for 10 s. optB88-vdW is close kin to rev-vdW-DF2, and RPBE has no dispersion, which can give a molecule a false barrier to landing. The model has only the film's own surface and buries free carbon only where a quantity says so, so it can miss the decomposition that ends a real window. It assumes that by-products never return, so that an uphill cycle can run, that a dose of Si or B limits itself, and that just one layer of a compound film can react in a cycle, and mixes freely. It also assumes that H and a co-reactant's own species don't crowd the precursor's, though in DFT's layers they do. Many windows rest on that, so a note gives rev-vdW-DF2's value with shared crowding where it differs. Each cycle has its own list of steps, whose choice can change a carbon-bearing precursor's growth hundreds of times, and decide whether there is any. A full layer can jam, since a step's products need their whole size in it, which can give a false lack of growth. Growth can be very sensitive to those sizes: making one residue 7% smaller cut one cycle's a hundredfold, and giving fragments that differ only in H their own sizes, in place of one, moved some onsets by over 200 K, in several functionals alike. Growth counts as the film's where it's near its composition, the precursor doesn't go on depositing with its residues, and no one foreign solid stays favoured, with over one atom a nm² of its foreign elements on the face, through all the doses (in unlimited growth, the precursor's) of the last cycle, or of most of the last ones where they swing. One usually is after some dose, so a real film may be impure. Growth doesn't count as self-limited where a longer dose of the precursor, or of a co-reactant with Al or Zn, was found to raise the deposit steeply, to several layers. All four functionals put every checked deposition from a halide, a carbonyl or RuO4 too far uphill, by about half of its enthalpy's mean size, so a lack of growth, or etching, may be false even where they agree. This model missed our pass mark against published processes (70% of each outcome right, and temperatures within 50 K, better than guessing their median and 75% in order). So did an earlier version, whose cases guided its changes. It ran at its own doses, on flat faces, and is fitted to no case, but wasn't built blind to any. Growth counted, self-limited or not, at any temperature that the paper tried, unless one foreign solid stayed favoured. The figures are rev-vdW-DF2's. Its new cases are too few for a pass. Of 6 processes that grew the metal, it grew it in 3, but all of those are just old cases with one more dose. In 6 that grew an oxide or a nitride, it grew no metal, but nothing else either. For 7 precursors, its temperatures of decomposition were a mean 219 K from the published ones (42% of the absolute temperature; +162 K with its sign), or 120 K (23%; +40 K) if their carbon can become graphite, against 85 K for guessing their median. Many of the published ones are only upper bounds, and one is disputed. On the old cases, which are no test of the changes, it grew the metal in 19 of the 24 that did (RPBE in 4, and rev-vdW-DF2 in 2 if every adsorbate crowds every other), and wrongly in 3 of the 11 that didn't. It was off by 78 K (16%; +58 K) in 18 lowest reported temperatures of growth, against 47 K for guessing, and by 267 K (50%; +255 K) in 8 of decomposition, or 126 K (24%; +37 K) with graphite, against 86 K. Temperatures outside 50 to 650 °C count as those ends, and without graphite 9 of the 15 precursors didn't decompose below 650 °C. Most of the processes that grew the metal burn the ligands of Ru, Rh or Ir, and none confirms the model's growth from a chloride, or of a silicide or an aluminide. The model also missed our pass mark on published processes for Co, Cu, Ni, Pt, W and four nitrides, with no silicide or aluminide among them. They were listed beforehand, but the model was then changed after runs on closely related cycles, and a few weren't calculated. In rev-vdW-DF2 it grew the metal in 13 of 15 that did (7 if every adsorbate crowds every other, and 4 in RPBE), though two of those were only a Cu precursor's own decomposition. The count stayed at 13 until more of nitrogen's steps were added, which made it 14, but that came after these results had been seen, so the gain is no test. It grew the metal in just 2 of 12 more that had been set aside as poorer tests. It grew a conducting nitride in 2 of 10 that did, and only from 450 °C. Of 28 that gave an oxide, another nitride or nothing, it wrongly grew the conductor in 11 (4 with that crowding), and nothing in 14. With O₂ or O₃ as the only co-reactant, all 12 processes of Co, Cu, Ni and W really gave oxides, but it gave the metal in 7. It was off by a mean 122 K (23% of the absolute temperature; +89 K with its sign) in 11 lowest reported temperatures of growth, most of all on the nitrides, against 79 K for guessing their median. In 11 temperatures of decomposition, many only bounds and none on Cu or Ni, it was off by 264 K (51%; +264 K), or 135 K (26%; +84 K) with graphite, against 66 K. Those figures count as 650 °C the 2 that didn't grow below that, and the 7 that didn't decompose (1 with graphite)."], "members": [{"member": "Rh(100)", "note": "The precursor's carbon has no sink in the model's main runs, so any that stays shuts the face, and limits the growth by assumption. A lack of deposition by the precursor alone, or a window's upper end, is therefore no sign that it's stable. In the other limit, if its carbon can also become graphite with no barrier, which may be too easy, the precursor alone first goes on depositing at 275 °C in rev-vdW-DF2. Only bare C atoms and chains become graphite, so any other fragments can jam the face, and delay that by over 100 K.", "rev-vdW-DF2": 0.0, "r²SCAN+rVV10": 125.0, "optB88-vdW": 0.0, "RPBE": 0.0}, {"member": "Rh(111)", "note": "With shared crowding, 25 K. The precursor's own deposition leaves 0 K of rev-vdW-DF2's window if its carbon can also become graphite with no barrier. At 400 °C rev-vdW-DF2 favours solid C after Rh(acac)(cod), by 0.93 eV an atom. The model keeps such atoms on top, for another dose to remove, so a real film may be less pure, or that solid. The precursor's carbon has no sink in the model's main runs, so any that stays shuts the face, and limits the growth by assumption. A lack of deposition by the precursor alone, or a window's upper end, is therefore no sign that it's stable. In the other limit, if its carbon can also become graphite with no barrier, which may be too easy, the precursor alone first goes on depositing at 375 °C in rev-vdW-DF2. Only bare C atoms and chains become graphite, so any other fragments can jam the face, and delay that by over 100 K. At 225 to 250 °C in optB88-vdW the cycles don't settle, but swing, and their mean is given. Such swings need the model's uniform layer, and may not be real.", "rev-vdW-DF2": 50.0, "r²SCAN+rVV10": 125.0, "optB88-vdW": 25.0, "RPBE": 0.0}, {"member": "Rh(211)", "note": "With shared crowding, 0 K. The precursor's own deposition leaves 0 K of rev-vdW-DF2's window if its carbon can also become graphite with no barrier. At 350 °C rev-vdW-DF2 favours solid C after Rh(acac)(cod), by 0.81 eV an atom. The model keeps such atoms on top, for another dose to remove, so a real film may be less pure, or that solid. In the model all sites are alike, and each fragment and top has the best place that was found, so on this face every site can act as the step's edge, and the terraces have no paths of their own. As the precursor lands, a ligand already lets go of much of its hold on the metal, so its binding includes that, and its first barriers aren't those of the whole molecule. Whether a search finds such a form is partly chance, and can make similar precursors' binding differ by over 2 eV. The precursor's carbon has no sink in the model's main runs, so any that stays shuts the face, and limits the growth by assumption. A lack of deposition by the precursor alone, or a window's upper end, is therefore no sign that it's stable. In the other limit, if its carbon can also become graphite with no barrier, which may be too easy, the precursor alone first goes on depositing at 275 °C in rev-vdW-DF2. Only bare C atoms and chains become graphite, so any other fragments can jam the face, and delay that by over 100 K.", "rev-vdW-DF2": 125.0, "r²SCAN+rVV10": 125.0, "optB88-vdW": 150.0, "RPBE": 0.0}], "agreement": {"margin": 25.0, "all methods but RPBE": {"on_each_member's_sign": {"agree": 1, "disagree": 0, "too_close_to_tell": 2}, "on_each_pair's_order": {"agree": 0, "disagree": 0, "too_close_to_tell": 3}}, "all methods": {"on_each_member's_sign": {"agree": 0, "disagree": 0, "too_close_to_tell": 3}, "on_each_pair's_order": {"agree": 0, "disagree": 0, "too_close_to_tell": 3}}, "r²SCAN+rVV10 against rev-vdW-DF2": {"on_each_member's_sign": {"agree": 2, "disagree": 0, "too_close_to_tell": 1}, "on_each_pair's_order": {"agree": 0, "disagree": 0, "too_close_to_tell": 3}, "mean_difference": 66.7, "mean_absolute_difference_as_percent_of_the_mean_size": 114.3, "mean_absolute_difference_in_changes_between_members_as_percent_of_their_mean_size": 100.0}, "optB88-vdW against rev-vdW-DF2": {"on_each_member's_sign": {"agree": 1, "disagree": 0, "too_close_to_tell": 2}, "on_each_pair's_order": {"agree": 2, "disagree": 0, "too_close_to_tell": 1}, "mean_difference": 0.0, "mean_absolute_difference_as_percent_of_the_mean_size": 28.6, "mean_absolute_difference_in_changes_between_members_as_percent_of_their_mean_size": 40.0}, "RPBE against rev-vdW-DF2": {"on_each_member's_sign": {"agree": 0, "disagree": 0, "too_close_to_tell": 3}, "on_each_pair's_order": {"agree": 0, "disagree": 0, "too_close_to_tell": 3}, "mean_difference": -58.3, "mean_absolute_difference_as_percent_of_the_mean_size": 100.0, "mean_absolute_difference_in_changes_between_members_as_percent_of_their_mean_size": 100.0}}}]}